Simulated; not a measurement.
{"series": "Core-level shifts of the host's atoms around a guest on a site of Al next to Hf on a site of Al in wurtzite AlN", "what_changes": "the guest and the charge, and with them at times the shape or the kind of site", "about": "These values are gathered from the members' own records, and the series may have further members that aren't given here. A pair of members is compared in the methods that have both. The methods disagree on it if two put it in opposite orders, each by more than any stated margin, and it's otherwise too close to tell if one is within that margin. Signs are counted likewise. A percentage is null where the mean size is within the margin. Agreement between methods doesn't show that they're right.", "quantities": [{"quantity": "the N 1s shift of any N that is bonded to H, or else of the defect's own N, or else of the one whose bonds it changes most, or if our count of bonds finds none, of the one within 5.5 Å that has the largest initial-state shift, against its own site in the perfect crystal (or, if it's on none, the mean of the sites), in eV", "methods_and_checks": ["Each is a ΔSCF shift in VASP, with a whole core hole, on r²SCAN's structure in a cell of 160 sites, and is positive for a higher binding energy. A small v is a vacancy. This method missed its lab check: r²SCAN's shifts of hosts' atoms were a mean 56% off those measured for the same bonds at surfaces, at interfaces and in films, mostly too large at charged defects and too small at neutral ones, and its shifts of guests were 89% off. That of Si–H in silicon had the wrong sign, and no metal's line was checked."], "members": [{"member": "B_Al–Hf_Al(+1)", "note": "The N is on or near a site of its own, 1.7 Å from the nearest part of the defect, and has 1 B at 1.69 Å, 2 Al at 1.94 to 1.95 Å and 1 Hf at 2.05 Å.", "r²SCAN": 0.71, "HSE06": 0.75, "PBEsol": 0.73}, {"member": "B_Al–Hf_Al(-1)", "note": "The N is on or near a site of its own, 1.7 Å from the nearest part of the defect, and has 1 B at 1.67 Å, 2 Al at 1.89 Å and 1 Hf at 2.07 Å. In the search for starts, another spin was too close to this closed shell to tell which is lower.", "r²SCAN": -0.49, "HSE06": -0.47, "PBEsol": -0.41}, {"member": "Be_Al–Hf_Al(0)", "note": "The N is on or near a site of its own, 1.8 Å from the nearest part of the defect, and has 1 Be at 1.84 Å, 2 Al at 1.87 Å and 1 Hf at 2.00 Å. Another N's initial-state shift in r²SCAN is the other way, +0.46 eV against this one's -0.14.", "r²SCAN": -0.36, "HSE06": -0.34, "PBEsol": -0.32}, {"member": "Ca_Al–Hf_Al(0)", "note": "The N is on or near a site of its own, 2.0 Å from the nearest part of the defect, and has 2 Al at 1.85 Å, 1 Hf at 1.98 Å and 1 Ca at 2.23 Å. Another N's initial-state shift in r²SCAN is the other way, +0.70 eV against this one's -0.23.", "r²SCAN": -0.49, "HSE06": -0.47, "PBEsol": -0.43}, {"member": "Ga_Al–Hf_Al(+1)", "note": "The N is on or near a site of its own, 2.0 Å from the nearest part of the defect, and has 2 Al at 1.90 Å, 1 Ga at 1.97 Å and 1 Hf at 2.04 Å.", "r²SCAN": 0.75, "HSE06": 0.79, "PBEsol": 0.76}, {"member": "Ga_Al–Hf_Al(-1)", "note": "The N is on or near a site of its own, 2.0 Å from the nearest part of the defect, and has 3 Al at 1.79 to 1.95 Å and 1 Hf at 2.02 Å.", "r²SCAN": -2.09, "HSE06": -2.09, "PBEsol": -1.95}, {"member": "Ge_Al–Hf_Al(-2)", "note": "The N is on or near a site of its own, 2.0 Å from the nearest part of the defect, and has 3 Al at 1.78 to 1.95 Å and 1 Hf at 2.01 Å.", "r²SCAN": -2.57, "HSE06": -2.59, "PBEsol": -2.39}, {"member": "Ge_Al–Hf_Al(0)", "note": "The N is on or near a site of its own, 2.0 Å from the nearest part of the defect, and has 3 Al at 1.80 to 2.00 Å and 1 Hf at 2.00 Å.", "r²SCAN": -1.44, "HSE06": -1.45, "PBEsol": -1.33}, {"member": "Hf_Al–Hf_Al(-2)", "note": "The N is on or near a site of its own, 2.1 Å from the nearest part of the defect, and has 2 Al at 1.76 to 1.83 Å and 2 Hf at 2.10 Å. With the hole the far atoms feel only part of the charge that they do of a hole in the perfect crystal (70% in PBEsol). So some charge may have fallen towards that hole, or another final state may lie close by, and this shift is less sure.", "r²SCAN": -2.37, "HSE06": -2.36, "PBEsol": -2.17}], "agreement": {"margin": 0.1, "all methods": {"on_each_member's_sign": {"agree": 9, "disagree": 0}, "on_each_pair's_order": {"agree": 33, "disagree": 0, "too_close_to_tell": 3}}, "HSE06 against r²SCAN": {"on_each_member's_sign": {"agree": 9, "disagree": 0}, "on_each_pair's_order": {"agree": 34, "disagree": 0, "too_close_to_tell": 2}, "mean_difference": 0.0133, "mean_absolute_difference_as_percent_of_the_mean_size": 1.6, "mean_absolute_difference_in_changes_between_members_as_percent_of_their_mean_size": 1.6}, "PBEsol against r²SCAN": {"on_each_member's_sign": {"agree": 9, "disagree": 0}, "on_each_pair's_order": {"agree": 33, "disagree": 0, "too_close_to_tell": 3}, "mean_difference": 0.0933, "mean_absolute_difference_as_percent_of_the_mean_size": 7.5, "mean_absolute_difference_in_changes_between_members_as_percent_of_their_mean_size": 5.5}}}]}